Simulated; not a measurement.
{"formula": "Ga2P3O9F3", "space_group": "P6_3/m", "property": "dielectric response", "method": {"name": "r²SCAN perturbation theory, at 0 K", "program": "dft", "known_error": "In our tests against measurements, in r²SCAN, electronic permittivities of main-group and closed-shell compounds were typically 4% too high (65 crystals), and static ones under 20 were 4% off (85, mostly measured at room temperature)."}, "notes": ["The indices and the reflectance, at normal incidence, hold well below the gap and above the vibrations, and the polarisability is by Clausius and Mossotti's relation. A single permittivity is a mean over directions, and the single index and the reflectance follow from the mean electronic permittivity. The principal indices are listed lowest first, and the birefringence is their spread.", "Tensors have x along a and y in the plane of a and b, and a Born tensor is that of the atom at its site's listed position, with a row for each direction of the field. An element's sites are numbered in the structure's order.", "The listed frequencies are harmonic, at Γ and transverse, with each degenerate set given once. Stability away from Γ wasn't calculated.", "The remaining notes are on the crystal's structure and ground state.", "The gap in r²SCAN is typically 20 to 30% too narrow, by our tests."], "values": {"static_permittivity": 5.5, "electronic_permittivity": 2.42, "ionic_permittivity": 3.08, "refractive_index": 1.56, "principal_refractive_indices": [1.545, 1.545, 1.581], "birefringence": 0.036, "reflectance_below_the_gap": 0.047, "electronic_polarisability_Å3_per_formula_unit": 16.4, "static_permittivity_tensor": [[5.11, 0, 0], [0, 5.11, 0], [0, 0, 6.29]], "electronic_permittivity_tensor": [[2.39, 0, 0], [0, 2.39, 0], [0, 0, 2.5]], "born_charges_e": [{"site": "Ga", "mean": 3.36, "tensor": [[3.19, -0.19, 0], [0.19, 3.19, 0], [0, 0, 3.7]]}, {"site": "P", "mean": 3.51, "tensor": [[2.75, 0.09, 0], [-0.38, 4.2, 0], [0, 0, 3.58]]}, {"site": "O1", "mean": -1.79, "tensor": [[-1.7, -1.09, 0], [-0.91, -2.09, 0], [0, 0, -1.58]]}, {"site": "O2", "mean": -1.57, "tensor": [[-1.75, -0.23, 0.81], [-0.25, -0.99, 0.19], [0.7, 0.13, -1.97]]}, {"site": "F", "mean": -0.82, "tensor": [[-1.04, 0.3, 0], [0.37, -0.89, 0], [0, 0, -0.53]]}], "infrared_active_frequencies_cm-1": [189, 190, 212, 227, 245, 304, 405, 456, 509, 556, 616, 931, 999, 1128, 1222], "permittivity_that_each_adds": [0.28, 0.25, 0.55, 0.37, 0.12, 0.62, 0.04, 0.09, 0.17, 0.01, 0.09, 0.05, 0.15, 0.16, 0.13], "other_optical_frequencies_cm-1": [69, 79, 80, 113, 125, 129, 134, 140, 160, 166, 196, 196, 209, 209, 222, 224, 237, 245, 247, 262, 262, 292, 301, 328, 427, 431, 432, 442, 467, 483, 502, 521, 524, 552, 555, 567, 624, 628, 643, 937, 955, 963, 983, 1073, 1090, 1118, 1148, 1167, 1168, 1251, 1259], "highest_polar_longitudinal_frequency_cm-1": 1322}, "structure": {"cell": {"a": 8.246, "c": 7.247}, "sites": [["Ga", "4f", "1/3", "2/3", 0.0495], ["P", "6h", 0.3742, 0.0435, 0.25], ["O", "6h", 0.1381, 0.5226, 0.25], ["O", "12i", 0.1533, 0.7039, 0.5744], ["F", "6h", 0.0253, 0.1893, 0.25]], "relaxed_in": "r²SCAN", "starting_structure": "a guess, made by putting other elements into another crystal's structure, and relaxing or resizing it with learned potentials"}, "ground_state": {"method": "r²SCAN", "program": "dft", "energy_above_hull_meV_per_atom": 0, "magnetic_order": "none"}, "notes_on_the_results": {"notes": ["Of the 3.08 that the ions add to the mean permittivity, 0.62 comes from the vibration at 304 cm⁻¹ (kinetic energy 41% Ga, 24% O, 19% F and 17% P), 0.55 from that at 212 cm⁻¹ (58% O, 26% Ga and 10% F) and 0.37 from that at 227 cm⁻¹ (59% O, 16% P, 13% F and 11% Ga). The lowest vibration that adds 0.1 or more is at 189 cm⁻¹ (53% O, 28% F and 19% Ga), and adds 0.28. The polar vibrations' mean frequency, weighted by what each adds and taken over inverse squares, is 262 cm⁻¹.", "The lowest optical vibration's kinetic energy is 34% Ga, 33% F and 28% O, and the highest one's 60% O and 40% P.", "The structure's symmetry forbids piezoelectricity."]}, "run_times": {"this_property": ["r²SCAN DFPT Γ-point phonons, permittivity and Born charges with their ground state (34 atoms, 36 k-points, further k-points of its own for the field's response): 2.0 min on 16 vCPUs (Intel Xeon)."]}}